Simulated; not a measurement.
{"series": "Local modes of O_i–O_i in bixbyite Y₂O₃, by charge", "what_changes": "the charge", "about": "These values are gathered from the members' own records, and the series may have further members that aren't given here. A pair of members is compared in the methods that have both. The methods disagree on it if two put it in opposite orders, each by more than any stated margin, and it's otherwise too close to tell if one is within that margin. Signs are counted likewise. A percentage is null where the mean size is within the margin. Agreement between methods doesn't show that they're right.", "quantities": [{"quantity": "the harmonic wavenumber of the highest local vibrational mode of the defect's light atoms and their neighbours, in cm⁻¹", "methods_and_checks": ["Plane-wave PAW DFT in VASP, by finite displacements, in cells of 64 to 224 sites. Each method relaxes the defect itself, on one fixed lattice. A mode counts as local only outside the host's phonon bands, so a defect with none may still vibrate faster than one whose mode lies in a gap between them. Another method's value is for the mode that is highest in r²SCAN, though it may not be that method's own highest. It's r²SCAN's value times their ratio, which may be from a smaller cell or fewer k-points. A small v is a vacancy. For modes of heavier atoms, r²SCAN passed a check against 45 measured lines in semiconductors, with none in an oxide. It found no mode for one. Its harmonic values of the rest were 2.0% off on average and 9% at worst, and its changes between defects in one host were 8% off, with the right sign in 269 of the 270 that were over 3%. HSE06 was about 2% off, and PBEsol and RPBE 3 to 4% too low."], "members": [{"member": "-2", "note": "In r²SCAN it lies 45% above the host's phonon bands. The light atom with the largest share is O (46%), which is nearest to O at 1.48 Å and Y at 2.21 Å.", "r²SCAN": 900.0, "HSE06": 983.0, "PBEsol": 891.0, "RPBE": 863.0}, {"member": "0", "note": "In r²SCAN it lies 52% above the host's phonon bands. The light atom with the largest share is O (40%), which is nearest to O at 1.47 Å and Y at 2.22 Å.", "r²SCAN": 943.0, "HSE06": 1026.0, "PBEsol": 929.0, "RPBE": 899.0}], "agreement": {"margin": 10.0, "all methods": {"on_each_member's_sign": {"agree": 2, "disagree": 0}, "on_each_pair's_order": {"agree": 1, "disagree": 0}}, "HSE06 against r²SCAN": {"on_each_member's_sign": {"agree": 2, "disagree": 0}, "on_each_pair's_order": {"agree": 1, "disagree": 0}, "mean_difference": 83.0, "mean_absolute_difference_as_percent_of_the_mean_size": 9.0, "mean_absolute_difference_in_changes_between_members_as_percent_of_their_mean_size": 0.0}, "PBEsol against r²SCAN": {"on_each_member's_sign": {"agree": 2, "disagree": 0}, "on_each_pair's_order": {"agree": 1, "disagree": 0}, "mean_difference": -11.5, "mean_absolute_difference_as_percent_of_the_mean_size": 1.2, "mean_absolute_difference_in_changes_between_members_as_percent_of_their_mean_size": 11.6}, "RPBE against r²SCAN": {"on_each_member's_sign": {"agree": 2, "disagree": 0}, "on_each_pair's_order": {"agree": 1, "disagree": 0}, "mean_difference": -40.5, "mean_absolute_difference_as_percent_of_the_mean_size": 4.4, "mean_absolute_difference_in_changes_between_members_as_percent_of_their_mean_size": 16.3}}}]}